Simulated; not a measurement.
{"formula": "CsSr2AtO6", "space_group": "R3", "property": "effective masses", "method": {"name": "r²SCAN without spin–orbit coupling or phonons, as the bare bands' conductivity masses, averaged over each edge's carriers at 300 K", "program": "The DFT code and BoltzTraP2 26.3.1"}, "notes": ["A carrier's mass is the harmonic mean over directions.", "The distance to the next band is the least at one k-point, among the states within 0.1 eV of the edge.", "A density-of-states mass gives the effective density of states at 300 K, and can lie under the conductivity mass where a band isn't parabolic.", "Spin–orbit coupling on its heavy atoms can change the masses markedly.", "Coordinates of k are in the reciprocal axes of the conventional cell.", "The remaining notes are on the crystal's structure and ground state.", "Nearly all the compounds of At from which the hull is built are copies of like elements' compounds, so a missing competing phase is likelier than usual.", "Spin–orbit coupling, left out unless a result names it, is strong in At. In our r²SCAN tests it raised four astatides' formation energies by 0.2 eV per At atom, lowered KAtF₄'s by as much, and narrowed the astatides' gaps by up to 0.9 eV.", "The gap in r²SCAN is typically 20 to 30% too narrow, by our tests."], "caution": "Some of these results are doubtful; see the notes after them.", "values": {"electron_mass_mₑ": 1.2, "electron_masses_by_direction_mₑ": {"in the ab plane": 1.1, "along c": 1.2}, "electron_density_of_states_mass_mₑ": 1.0, "effective_density_of_conduction_states_at_300_K_per_cm3": 2.7e+19, "conduction_bottom_at": "Γ", "distance_to_the_next_conduction_band_eV": 3.9, "hole_mass_mₑ": 9.0, "hole_masses_by_direction_mₑ": {"in the ab plane": 6.8, "along c": 25}, "hole_density_of_states_mass_mₑ": 7.4, "effective_density_of_valence_states_at_300_K_per_cm3": 5.1e+20, "valence_top_at": "zone-boundary point k = (0, 0, 1.5)", "distance_to_the_next_valence_band_eV": 0.03}, "structure": {"cell": {"a": 6.238, "c": 16.827}, "sites": [["Cs", "3a", 0, 0, 0], ["Sr", "3a", 0, 0, 0.217], ["Sr", "3a", 0, 0, 0.7411], ["At", "3a", 0, 0, 0.541], ["O", "9b", 0.0217, 0.2831, 0.4775], ["O", "9b", 0.123, 0.7328, 0.2826]], "relaxed_in": "r²SCAN", "starting_structure": "a guess, made by putting other elements into another crystal's structure, with its cell estimated from like compounds, by learned potentials and a fit to DFT's volumes"}, "ground_state": {"method": "r²SCAN", "program": "dft", "energy_above_hull_meV_per_atom": 53, "magnetic_order": "none"}, "notes_on_the_results": {"notes": ["The gap of these bands, 1.73 eV, is well under HSE06's with spin–orbit coupling, 2.89, so their edges may be other states than the real ones, or have other shapes."], "on_the_method": {"known_error": "We have no test on bands as narrow as its holes', whose masses depend strongly on the functional, and whose real carriers often hop as small polarons."}}, "run_times": {"this_property": ["r²SCAN single point with band energies, 2 runs (10 atoms, 4×4×4 k-mesh): 26 s (bands at 38 k-points) and 35 s (bands at 56 k-points) on 4 vCPUs (Intel Xeon).", "r²SCAN single point with band energies, 3 runs (10 atoms, 4×4×4 k-mesh): from 15 s (bands at 136 k-points) to 39 s (bands at 320 k-points) on 16 vCPUs (Intel Xeon), summing to 82 s.", "BoltzTraP2, band interpolation and Boltzmann transport (10 atoms, 4 bands, 194 irreducible k-points): 4 s on 4 vCPUs (AMD EPYC).", "Together these used 26 vCPU-minutes."]}}